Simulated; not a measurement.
{"material": "P6₃mc CdS(10-10) on Amm2 BaTiO₃(100)", "family": "junctions of semiconductors and insulators", "design": {"substrate": "BaTiO3 Amm2", "film": "CdS", "fit": 1}, "method": "One abrupt interface between two stoichiometric slabs in vacuum, at 0 K, with the film strained to the substrate. Indices are on the axes of each space group's standard setting. Each crystal was relaxed beforehand in r²SCAN+rVV10 in VASP. The learned potential PET-MAD ranked its faces and endings, and with D3 chose the arrangement, and but for magnetic metals and some other magnets set the film's thinning and inner displacements and each slab's far face, which DFT holds as they are. r²SCAN+rVV10 in our DFT code (PAW, 480 eV, dipole correction) relaxed up to 6 Å on each side of the interface, and the same atoms of each slab alone, for up to three pairs of endings. The values are those of the pair with the highest work of separation less the cost of its two cuts, which is the potential's less what the bare slabs gain in DFT. Band edges are those of the unstrained bulk crystals in HSE06, plus any spin–orbit shift from r²SCAN in VASP, lined up by the atoms' potentials in each slab's middle, and followed to the interface along any field there.", "check_against_measurements": {"summary": "The valence offsets were compared with published measurements on 103 pairs, whatever face was measured, and the conduction offsets on 40, many of them derived from measured gaps. They were 0.91 and 0.93 eV off (root mean square). Half of the valence offsets were within 0.38 eV, but 19 missed by over 1 eV, and the worst by 3.9 eV. Sorted afterwards, those with a face that is said to be made neutral by a partly filled plane, or with a warning of a field, did no better than predicting no change, and those with a gap of over 6 eV were about 1.2 eV off. The work and the dipole are unchecked. About a fifth of the library was added after this comparison: most of its magnets, ordered alloys and semimetals, every crystal of over 24 atoms, and those with Pr, Nd or a noble gas.", "properties": {"valence offset": {"bar": "missed, with a mean error in a change of 0.92 eV, against a bar of 0.35 and 1.76 for predicting no change", "least_change_taken_as_resolved": "0.95 eV"}, "conduction offset": {"bar": "missed, with a mean error in a change of 0.70 eV, against a bar of 0.35 and 1.42 for predicting no change", "least_change_taken_as_resolved": "0.95 eV"}}}, "warnings": ["Nothing tests how far the two crystals would react in time, or whether this interface could be grown. Other faces, endings or oxygen contents can give very different values."], "caution": "Some of these results are doubtful; see the notes after them.", "substrate": {"formula": "BaTiO3", "space_group": "Amm2", "lattice_lengths_A": [3.972, 5.668, 5.683], "face": "(100)", "cells_in_the_ending": 1, "outer_planes_before_relaxing": "TiO₂, BaO at 2.0 Å", "on_the_relaxed_bare_face": "each element's outermost atom lies at a depth of 0.0 Å for O, 0.1 Å for Ti and 1.9 Å for Ba", "hse06_gap_eV": 3.52, "r2scan_rvv10_gap_without_spin_orbit_coupling_eV": 2.44, "spin_orbit_coupling_included": true, "bare_ionisation_energy_eV": 7.51, "bare_electron_affinity_eV": 3.99}, "film": {"formula": "CdS", "space_group": "P6_3mc", "lattice_lengths_A": [4.149, 4.149, 6.761], "face": "(10-10)", "cells_in_the_ending": 1, "outer_planes_before_relaxing": "CdS, CdS at 1.2 Å", "on_the_relaxed_bare_face": "each element's outermost atom lies at a depth of 0.0 Å for S and 0.8 Å for Cd", "note": "The lattice lengths are the unstrained crystal's, and the bare levels the strained film's.", "hse06_gap_eV": 2.19, "r2scan_rvv10_gap_without_spin_orbit_coupling_eV": 1.59, "spin_orbit_coupling_included": true, "bare_ionisation_energy_eV": 6.75, "bare_electron_affinity_eV": 4.56}, "fit": "3 cells of CdS(10-10) on 5 of BaTiO₃(100), with [1-210] along [011], in 80.5 Å² and 197 atoms; the film is strained by −1.1% and −3.3% in the plane and +2.8% along its normal", "values": {"valence_offset_eV": 1.61, "conduction_offset_eV": 0.29, "work_of_separation_J_per_m2": 0.73, "shortest_distance_across_A": 2.21, "interface_dipole_eV": 0.85, "alignment": "staggered (type II), with the lower conduction edge in BaTiO₃ and the higher valence edge in CdS"}, "standard_errors": {}, "definitions": {"valence_offset_eV": "The film's valence edge less the substrate's.", "conduction_offset_eV": "The film's conduction edge less the substrate's.", "work_of_separation_J_per_m2": "The energy to part the interface into two relaxed slabs, with the film still strained.", "shortest_distance_across_A": "The shortest distance between an atom of the substrate and one of the film.", "interface_dipole_eV": "How far joining raises the film's levels against the substrate's, from where a common vacuum level puts them."}, "search": ["the learned potential PET-MAD, with D3's dispersion, relaxed 32 placings of 2 pairs of endings, and has a work of separation of 0.76 J/m² for this one", "BaTiO₃ ends, before relaxing and in one cell of its face, in TiO₂, BaO at 2.0 Å", "CdS ends, before relaxing and in one cell of its face, in CdS, CdS at 1.2 Å"], "other_endings": ["in the same DFT with BaTiO₃ ending in BaO, TiO₂ at 2.0 Å, which ranks 0.13 J/m² behind: valence offset −0.25 eV, conduction offset −1.57 eV, dipole +2.59 eV and work of separation 0.60 J/m², with a bare ionisation energy of 3.91 eV for BaTiO₃ and Cd–O nearest across (its joined cell's furthest atom, of Cd, moved 0.98 Å)"], "bonding": "shortest distance across 2.21 Å (Cd–O, the film's atom first); contacts within 1.17 times their covalent radii and 0.7 Å of both atoms' shortest: Cd–O 3.7 per nm² at 2.21–2.34 Å, S–Ti 3.7 per nm² at 2.50–2.64 Å", "structure": {"cell_A": [[4.013, 0.0, 0.0], [0.053, 20.067, 0.0], [0.0, 0.0, 53.76]], "symbols": "Ba O Ti O O Ba O Ti O O Ba O Ti O O Ba O Ti O O Ba O Ti O O Ba O Ti O O Ba O Ti O O Ba O Ti O O Ba O Ti O O Ba O Ti O O Ba O Ti O O Ba O Ti O O Ba O Ti O O Ba O Ti O O Ba O Ti O O Ba O Ti O O Ba O Ti O O Ba O Ti O O Ba O Ti O O Ba O Ti O O Ba O Ti O O Ba O Ti O O Ba O Ti O O Ba O Ti O O Ba O Ti O O Cd S Cd S Cd S Cd S Cd S Cd S Cd S Cd S Cd S Cd S Cd S Cd S Cd S Cd S Cd S Cd S Cd S Cd S Cd S Cd S Cd S Cd S Cd S Cd S Cd S Cd S Cd S Cd S Cd S Cd S Cd S Cd S Cd S Cd S Cd S Cd S", "substrate_atoms": 125, "positions_from_the_learned_potential_A": [[0.06, 20.06, 6.92], [2.07, 2.06, 6.88], [1.98, 1.97, 8.77], [2.05, 0.07, 8.78], [0.07, 2.05, 8.78], [0.01, 0.0, 10.82], [2.07, 2.06, 10.81], [1.97, 1.97, 12.78], [2.06, 0.08, 12.78], [0.09, 2.06, 12.78], [0.01, 0.01, 14.77], [2.07, 2.06, 14.77], [1.97, 1.97, 16.75], [2.06, 0.08, 16.75], [0.09, 2.06, 16.75], [0.01, 0.01, 18.74], [2.07, 2.06, 18.74], [1.94, 1.97, 20.65], [2.05, 0.13, 20.73], [0.08, 2.08, 20.71], [4.01, 0.01, 22.71], [2.0, 2.14, 22.68], [1.89, 2.04, 24.49], [2.05, 0.24, 24.56], [0.01, 2.09, 24.83], [0.02, 4.01, 6.92], [2.08, 6.08, 6.88], [1.99, 5.99, 8.77], [2.06, 4.08, 8.78], [0.08, 6.06, 8.78], [0.02, 4.02, 10.82], [2.08, 6.08, 10.81], [1.98, 5.98, 12.78], [2.07, 4.09, 12.78], [0.1, 6.07, 12.78], [0.02, 4.02, 14.77], [2.08, 6.08, 14.77], [1.98, 5.98, 16.75], [2.07, 4.09, 16.75], [0.1, 6.07, 16.75], [0.02, 4.02, 18.74], [2.08, 6.08, 18.74], [1.97, 5.98, 20.73], [2.07, 4.11, 20.71], [0.11, 6.08, 20.73], [4.0, 4.08, 22.72], [2.11, 6.1, 22.71], [1.96, 5.88, 24.73], [2.06, 4.07, 24.64], [0.2, 6.06, 24.67], [0.03, 8.02, 6.92], [2.09, 10.09, 6.88], [2.01, 10.0, 8.77], [2.07, 8.1, 8.78], [0.09, 10.07, 8.78], [0.03, 8.03, 10.82], [2.09, 10.09, 10.81], [1.99, 9.99, 12.78], [2.08, 8.11, 12.78], [0.11, 10.08, 12.78], [0.03, 8.03, 14.77], [2.09, 10.09, 14.77], [1.99, 9.99, 16.75], [2.08, 8.11, 16.75], [0.11, 10.08, 16.75], [0.03, 8.03, 18.74], [2.09, 10.09, 18.74], [1.97, 9.95, 20.66], [2.08, 8.1, 20.69], [0.12, 10.06, 20.7], [4.03, 7.98, 22.8], [2.07, 9.98, 22.66], [1.92, 10.01, 24.5], [2.16, 8.2, 24.88], [0.13, 10.11, 24.66], [0.04, 12.04, 6.92], [2.1, 14.1, 6.88], [2.02, 14.01, 8.77], [2.08, 12.11, 8.78], [0.1, 14.09, 8.78], [0.04, 12.04, 10.82], [2.1, 14.1, 10.81], [2.0, 14.01, 12.78], [2.09, 12.12, 12.78], [0.12, 14.1, 12.78], [0.04, 12.05, 14.77], [2.1, 14.1, 14.77], [2.0, 14.01, 16.75], [2.09, 12.12, 16.75], [0.12, 14.1, 16.75], [0.04, 12.05, 18.74], [2.1, 14.1, 18.74], [1.99, 14.02, 20.76], [2.09, 12.13, 20.74], [0.16, 14.12, 20.75], [4.04, 12.03, 22.66], [2.16, 14.12, 22.74], [2.0, 13.75, 24.71], [2.1, 11.99, 24.48], [0.23, 14.02, 24.72], [0.05, 16.05, 6.92], [2.11, 18.12, 6.88], [2.03, 18.03, 8.77], [2.09, 16.12, 8.78], [0.11, 18.1, 8.78], [0.05, 16.06, 10.82], [2.11, 18.12, 10.81], [2.01, 18.02, 12.78], [2.1, 16.14, 12.78], [0.13, 18.11, 12.78], [0.05, 16.06, 14.77], [2.11, 18.12, 14.77], [2.01, 18.02, 16.75], [2.1, 16.14, 16.75], [0.13, 18.11, 16.75], [0.05, 16.06, 18.74], [2.11, 18.12, 18.74], [2.01, 17.98, 20.75], [2.12, 16.14, 20.76], [0.16, 18.11, 20.74], [0.08, 16.06, 22.92], [2.15, 18.12, 22.74], [2.02, 18.18, 24.71], [2.22, 16.33, 24.96], [0.25, 18.26, 24.7], [2.62, 18.09, 46.05], [2.58, 2.46, 46.88], [0.57, 1.83, 45.53], [0.61, 19.33, 45.32], [0.62, 18.52, 42.9], [0.57, 2.62, 43.06], [2.58, 1.88, 41.72], [2.62, 19.4, 41.69], [2.62, 18.6, 39.29], [2.58, 2.68, 39.33], [0.57, 1.88, 38.03], [0.62, 19.4, 38.0], [0.62, 18.6, 35.6], [0.57, 2.68, 35.63], [2.58, 1.88, 34.34], [2.62, 19.4, 34.3], [2.62, 18.6, 31.91], [2.58, 2.68, 31.94], [0.57, 2.0, 30.58], [0.61, 19.55, 30.79], [0.52, 18.57, 28.55], [1.25, 2.53, 28.18], [3.5, 1.3, 26.99], [2.53, 19.11, 27.14], [2.59, 4.71, 46.05], [2.6, 9.15, 46.88], [0.59, 8.52, 45.53], [0.58, 5.96, 45.32], [0.58, 5.14, 42.9], [0.59, 9.31, 43.06], [2.6, 8.56, 41.72], [2.59, 6.02, 41.69], [2.59, 5.22, 39.29], [2.6, 9.36, 39.33], [0.59, 8.56, 38.03], [0.58, 6.02, 38.0], [0.58, 5.22, 35.6], [0.59, 9.36, 35.63], [2.6, 8.56, 34.34], [2.59, 6.02, 34.3], [2.59, 5.22, 31.91], [2.6, 9.36, 31.94], [0.59, 8.61, 30.56], [0.57, 6.03, 30.6], [0.47, 4.96, 28.27], [0.7, 9.55, 28.15], [2.78, 8.4, 27.09], [2.48, 5.95, 27.18], [2.6, 11.4, 46.05], [2.61, 15.84, 46.88], [0.61, 15.21, 45.53], [0.6, 12.65, 45.32], [0.6, 11.83, 42.9], [0.61, 16.0, 43.06], [2.62, 15.25, 41.72], [2.61, 12.71, 41.69], [2.61, 11.91, 39.29], [2.62, 16.05, 39.33], [0.61, 15.25, 38.03], [0.6, 12.71, 38.0], [0.6, 11.91, 35.6], [0.61, 16.05, 35.63], [2.62, 15.25, 34.34], [2.61, 12.71, 34.3], [2.61, 11.91, 31.91], [2.62, 16.05, 31.94], [0.61, 15.11, 30.75], [0.59, 12.62, 30.58], [0.42, 12.11, 28.05], [0.7, 16.13, 28.46], [2.75, 15.83, 27.03], [2.43, 13.27, 27.13]], "relaxed_positions_A": [[0.06, 20.06, 6.92], [2.07, 2.06, 6.88], [1.98, 1.97, 8.77], [2.05, 0.07, 8.78], [0.07, 2.05, 8.78], [0.01, 0.0, 10.82], [2.07, 2.06, 10.81], [1.97, 1.97, 12.78], [2.06, 0.08, 12.78], [0.09, 2.06, 12.78], [0.01, 0.01, 14.77], [2.07, 2.06, 14.77], [1.97, 1.97, 16.75], [2.06, 0.08, 16.75], [0.09, 2.06, 16.75], [0.01, 0.01, 18.74], [2.07, 2.06, 18.74], [1.94, 1.97, 20.66], [2.05, 0.12, 20.73], [0.08, 2.07, 20.71], [4.01, 0.01, 22.72], [2.0, 2.14, 22.69], [1.9, 2.04, 24.5], [2.04, 0.23, 24.55], [-0.01, 2.08, 24.85], [0.02, 4.01, 6.92], [2.08, 6.08, 6.88], [1.99, 5.99, 8.77], [2.06, 4.08, 8.78], [0.08, 6.06, 8.78], [0.02, 4.02, 10.82], [2.08, 6.08, 10.81], [1.98, 5.98, 12.78], [2.07, 4.09, 12.78], [0.1, 6.07, 12.78], [0.02, 4.02, 14.77], [2.08, 6.08, 14.77], [1.98, 5.98, 16.75], [2.07, 4.09, 16.75], [0.1, 6.07, 16.75], [0.02, 4.02, 18.74], [2.08, 6.08, 18.74], [1.97, 5.98, 20.73], [2.06, 4.11, 20.71], [0.11, 6.07, 20.72], [4.0, 4.08, 22.73], [2.1, 6.1, 22.71], [1.96, 5.88, 24.72], [2.04, 4.07, 24.63], [0.19, 6.06, 24.65], [0.03, 8.02, 6.92], [2.09, 10.09, 6.88], [2.01, 10.0, 8.77], [2.07, 8.1, 8.78], [0.09, 10.07, 8.78], [0.03, 8.03, 10.82], [2.09, 10.09, 10.81], [1.99, 9.99, 12.78], [2.08, 8.11, 12.78], [0.11, 10.08, 12.78], [0.03, 8.03, 14.77], [2.09, 10.09, 14.77], [1.99, 9.99, 16.75], [2.08, 8.11, 16.75], [0.11, 10.08, 16.75], [0.03, 8.03, 18.74], [2.09, 10.09, 18.74], [1.97, 9.95, 20.67], [2.08, 8.1, 20.69], [0.11, 10.06, 20.7], [4.03, 7.98, 22.8], [2.06, 9.98, 22.67], [1.91, 10.02, 24.51], [2.15, 8.2, 24.87], [0.12, 10.11, 24.66], [0.04, 12.04, 6.92], [2.1, 14.1, 6.88], [2.02, 14.01, 8.77], [2.08, 12.11, 8.78], [0.1, 14.09, 8.78], [0.04, 12.04, 10.82], [2.1, 14.1, 10.81], [2.0, 14.01, 12.78], [2.09, 12.12, 12.78], [0.12, 14.1, 12.78], [0.04, 12.05, 14.77], [2.1, 14.1, 14.77], [2.0, 14.01, 16.75], [2.09, 12.12, 16.75], [0.12, 14.1, 16.75], [0.04, 12.05, 18.74], [2.1, 14.1, 18.74], [1.99, 14.02, 20.75], [2.09, 12.13, 20.74], [0.15, 14.11, 20.74], [4.04, 12.04, 22.67], [2.15, 14.12, 22.74], [1.99, 13.77, 24.7], [2.08, 12.0, 24.46], [0.22, 14.04, 24.71], [0.05, 16.05, 6.92], [2.11, 18.12, 6.88], [2.03, 18.03, 8.77], [2.09, 16.12, 8.78], [0.11, 18.1, 8.78], [0.05, 16.06, 10.82], [2.11, 18.12, 10.81], [2.01, 18.02, 12.78], [2.1, 16.14, 12.78], [0.13, 18.11, 12.78], [0.05, 16.06, 14.77], [2.11, 18.12, 14.77], [2.01, 18.02, 16.75], [2.1, 16.14, 16.75], [0.13, 18.11, 16.75], [0.05, 16.06, 18.74], [2.11, 18.12, 18.74], [2.01, 17.98, 20.76], [2.12, 16.14, 20.75], [0.16, 18.11, 20.74], [0.08, 16.06, 22.92], [2.15, 18.12, 22.74], [2.02, 18.16, 24.71], [2.21, 16.31, 24.95], [0.24, 18.23, 24.68], [2.64, 18.1, 46.06], [2.59, 2.47, 46.89], [0.59, 1.84, 45.54], [0.63, 19.34, 45.32], [0.63, 18.53, 42.91], [0.59, 2.63, 43.07], [2.6, 1.88, 41.73], [2.64, 19.41, 41.7], [2.64, 18.61, 39.3], [2.6, 2.68, 39.34], [0.59, 1.88, 38.04], [0.63, 19.41, 38.01], [0.63, 18.61, 35.61], [0.59, 2.68, 35.64], [2.6, 1.88, 34.35], [2.64, 19.41, 34.31], [2.64, 18.61, 31.92], [2.6, 2.68, 31.95], [0.6, 2.01, 30.59], [0.62, 19.56, 30.8], [0.54, 18.58, 28.56], [1.29, 2.53, 28.18], [3.52, 1.3, 27.0], [2.54, 19.1, 27.13], [2.6, 4.72, 46.06], [2.61, 9.16, 46.89], [0.6, 8.53, 45.54], [0.6, 5.97, 45.32], [0.6, 5.15, 42.91], [0.61, 9.32, 43.07], [2.61, 8.57, 41.73], [2.6, 6.03, 41.7], [2.6, 5.23, 39.3], [2.61, 9.37, 39.34], [0.61, 8.57, 38.04], [0.6, 6.03, 38.01], [0.6, 5.23, 35.61], [0.61, 9.37, 35.64], [2.61, 8.57, 34.35], [2.6, 6.03, 34.31], [2.6, 5.23, 31.92], [2.61, 9.37, 31.95], [0.61, 8.62, 30.57], [0.58, 6.03, 30.6], [0.47, 4.95, 28.27], [0.75, 9.54, 28.14], [2.83, 8.39, 27.06], [2.48, 5.94, 27.17], [2.62, 11.41, 46.06], [2.63, 15.85, 46.89], [0.62, 15.22, 45.54], [0.61, 12.66, 45.32], [0.62, 11.84, 42.91], [0.62, 16.01, 43.07], [2.63, 15.26, 41.73], [2.62, 12.72, 41.7], [2.62, 11.92, 39.3], [2.63, 16.06, 39.34], [0.62, 15.26, 38.04], [0.62, 12.72, 38.01], [0.62, 11.92, 35.61], [0.63, 16.06, 35.64], [2.63, 15.26, 34.35], [2.62, 12.72, 34.31], [2.62, 11.92, 31.92], [2.63, 16.06, 31.95], [0.62, 15.12, 30.76], [0.6, 12.63, 30.59], [0.43, 12.11, 28.06], [0.73, 16.13, 28.47], [2.79, 15.81, 27.03], [2.44, 13.27, 27.12]], "largest_force_eV_per_A": 0.073}, "notes_on_the_results": {"warnings": ["The crystals have begun to react or mix, and the values include that. These atoms have lost at least half of their shortest bonds to their own crystal, and are bonded to the other: 1 O of BaTiO₃ (from Ti to Cd)."]}, "run_times": ["structure search with the learned potential PET-MAD and D3 (197 atoms): 488 s on 16 vCPUs (AMD EPYC).", "r²SCAN+rVV10 potentials and edges of a bulk crystal in our DFT code, 2 runs (4 to 5 atoms): 5 to 17 s each on 16 vCPUs (Intel Xeon).", "HSE06 band edges of a bulk crystal in our DFT code, 2 runs (4 to 5 atoms): 19 to 23 s each on 16 vCPUs (Intel Xeon).", "r²SCAN+rVV10 relaxation of a slab in our DFT code, 5 runs (72 to 197 atoms): 98 to 2,571 s each on 16 vCPUs (AMD EPYC, Intel Xeon).", "r²SCAN+rVV10 single point of a slab in our DFT code, 5 runs (72 to 197 atoms): 110 to 1,047 s each on 16 vCPUs (AMD EPYC, Intel Xeon)."]}